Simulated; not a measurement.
{"formula": "ScRu4Ge3", "space_group": "I4/mmm", "property": "Bader charges", "method": {"name": "r²SCAN, with Bader's analysis of the density", "program": "our DFT code", "known_error": "In our tests on over 100 crystals, our DFT code's and VASP's mean charges of an element differed by 0.01 e in the median, and by about 0.3 e at most, in perchlorates, where our DFT code's match a calculation with all the electrons."}, "notes": ["Sites are numbered by element in the order of the structure's list, and are given only where an element's atoms differ by 0.05 e or more.", "A Bader charge is not an oxidation state: in a salt it's usually smaller, and in an alloy it also counts how the atoms share the space.", "Our own script averages the atoms' charges, and gives any maximum of the density on a bond between two like atoms of a non-metal or metalloid to those atoms.", "Electrons between the atoms, as in an electride, count as an atom's unless the density has a maximum there."], "structure": {"cell": {"a": 4.291, "c": 12.203}, "sites": [["Sc", "2a", 0, 0, 0], ["Ru", "8g", 0, 0.5, 0.1326], ["Ge", "2b", 0, 0, 0.5], ["Ge", "4e", 0, 0, 0.2472]], "relaxed_in": "r²SCAN", "starting_structure": "a guess, made by putting other elements into another crystal's structure, and relaxing or resizing it with learned potentials"}, "values": {"mean_charges_e": {"Sc": 1.5, "Ru": -0.57, "Ge": 0.26}, "charges_of_unlike_sites_e": {"Ge1": 0.04, "Ge2": 0.36}, "mean_basin_volumes_Å3": {"Sc": 9.1, "Ru": 16.2, "Ge": 12.8}}, "ground_state": {"method": "r²SCAN", "program": "our DFT code", "energy_above_hull_meV_per_atom": 0, "magnetic_order": "none"}, "run_times": {"this_property": ["Our DFT code, r²SCAN single point with Bader charges (8 atoms, 800 k-points): 19 s on 4 vCPUs (AMD EPYC)."]}}